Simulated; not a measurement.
{"property": "nucleation of a metal on a surface: a small cluster, flat against heaped", "metal": "Mn", "atoms": 2, "substrate": "a free monolayer of MoS₂, with one top S in 16 missing", "series": ["Mn clusters on a free monolayer of MoS₂, with one top S in 16 missing, by the number of atoms", "Clusters of 2 atoms on a free monolayer of MoS₂, with one top S in 16 missing, by the metal", "Clusters of 2 Mn atoms, by the substrate"], "slab": "The sheet has the bulk crystal's lattice, and one atom is held so that it can't drift. Its cell has 47 atoms.", "method": "Plane-wave PAW DFT, with a dipole correction, a 2×2 k-mesh and 0.03 eV of Gaussian smearing, from which the energies are extrapolated to none. r²SCAN+rVV10 (cutoff 510 eV) chose the structures. PBEsol (420 eV) and rev-vdW-DF2 (420 eV) relaxed those again wherever they give a value, with no wider search. All are on r²SCAN+rVV10's lattice. HSE06+D3(BJ) (420 eV) gives single points on r²SCAN+rVV10's structures. In the DFT code each final energy had a search for lower electronic states with collinear spins, which doesn't try every magnetic order. There is no spin–orbit, zero-point or thermal term, and no vibrations were calculated. The free atom is in each method's lowest state, which needn't be the real atom's.", "search": "The learned potentials PET-MAD-S v1.6.0 and PET-OMat-S v1.0.0 (with D3) and a third one relaxed 350 random, grown and altered starts, and any that split or came within 4.3 Å of its periodic image was dropped. r²SCAN+rVV10 at 450 eV on a 1×1 k-mesh shifted off Γ began to relax 16 of their low structures, and went on with 12, of which 6 had the full settings. A potential also chose some of the relaxations' steps, but every structure here ends on DFT's own forces (at most 0.06 eV/Å, or 0.08 in the other relaxed methods).", "definitions": "A cluster is heaped if an atom sits on top of others, or stands over 1.2 Å above one and clearly further from the slab, so an upright one counts. Any other is called flat, and can be tilted, puckered or even three-dimensional. Either may be a saddle. One under which a bond of the slab has parted counts apart, as reacted. Reactions, alloying and defects weren't searched for. But for their difference, the energies are of the lower of flat and heaped, and a positive binding is a gain.", "known_errors": "This method missed our own marks against measurements. In r²SCAN+rVV10, dimers' binding on metals had a median error of 47% (0.09 eV; always guessing the measured median gives 34%), too strong in 6 of 14, with the right sign in 10 of 11 changes over 0.1 eV. Lone atoms' binding, nearly all on metals, had a median error of 26% (0.53 eV; always guessing the measured median gives 15%), too strong in 21 of 26, with the right sign in 48 of 62 changes over 0.1 eV. Whether the flat cluster of six is the lower gave the observed wetting in 50 of 59 pairs, and wrongly said 'wets' in 9 and 'does not wet' in 0, while guessing that metals alone are wetted gets 50. No nitride, silica or passivated face was among these. A search of twice the effort from another seed, on 25 random pairs of this sort, ended over 0.1 eV lower for 8 of 129 structures and as much higher for 1 (by at most 1.2 eV, or 11% of that one's binding against free atoms). It found 6 forms that the first hadn't, and missed 3. With a denser mesh (and a metal one layer thicker) or a wider sheet, the binding per atom of 12 clusters of four against free atoms moved by at most 0.09 eV (2%). Heaped less flat moved by at most 0.11 eV (10% of its mean size), but for one case whose new search missed the lowest heap, by 2.0 eV.", "doubts": ["The lone adatom sits in the cell's one vacancy, so a binding against lone adatoms or smaller clusters sets one cluster on one vacancy against parts that each have their own. It's far weaker than the binding of an atom that arrives over the perfect sheet, and a negative value doesn't mean that the atoms repel.", "Some of these results are doubtful; see the notes after them."], "note": "Its flat form's atoms differ in height by 1.4 Å, so that form isn't a level layer.", "energies_eV": {"heaped less flat, for the whole cluster (positive if flat is lower)": {"r²SCAN+rVV10": 2.61, "PBEsol": 2.44, "rev-vdW-DF2": 2.23, "HSE06+D3(BJ)": 2.49}, "binding per atom, against lone adatoms": {"r²SCAN+rVV10": -0.84, "PBEsol": -0.91, "rev-vdW-DF2": -0.88, "HSE06+D3(BJ)": -0.95}, "binding of the last atom, against a lone adatom": {"r²SCAN+rVV10": -1.67, "PBEsol": -1.81, "rev-vdW-DF2": -1.76, "HSE06+D3(BJ)": -1.91}, "binding per atom, against free atoms": {"r²SCAN+rVV10": 2.63, "PBEsol": 2.92, "rev-vdW-DF2": 2.5, "HSE06+D3(BJ)": 2.6}}, "agreement_on_the_sign": {"heaped less flat, for the whole cluster (positive if flat is lower)": "all 4 methods agree", "binding per atom, against lone adatoms": "all 4 methods agree"}, "changes_of_form": ["Of the heaped structures that r²SCAN+rVV10 followed, 6 became flat. So the one that is given may be barely stable, or a saddle.", "The methods' values for the heaped cluster are of unlike magnetic states, whose atoms' moments sum to 10.4 μB in r²SCAN+rVV10, 1.6 μB in PBEsol, 1.4 μB in rev-vdW-DF2 and 10.4 μB in HSE06+D3(BJ)."], "structures_in_r²SCAN+rVV10": {"surface_cell_ang": [[12.69, 0.0], [-6.35, 10.99]], "flat": {"shape": "a line", "raised_atoms": 0, "distances_between_neighbours_ang": [2.62], "each_atom's_nearest_in_the_slab_ang": ["S 2.53, S 2.53", "Mo 2.68, Mo 2.68, S 2.77, S 2.78, Mo 2.92"], "heights_over_the_clean_slab's_highest_atom_but_H_ang": [1.71, 0.33], "largest_move_of_a_slab_atom_but_H_ang": 0.15, "bader_charge_e": 1.05, "atoms'_Hirshfeld_moments_muB": [4.9, -4.2], "moment_of_the_cell_muB": 2.0, "highest_filled_and_lowest_empty_level_on_the_mesh_from_the_vacuum_eV": [-4.8, -4.22], "binding_within_the_cluster_lifted_off_and_frozen_eV": 0.6, "binding_of_that_frozen_cluster_to_the_slab_eV": 4.66, "distance_to_its_periodic_image_ang": 10.9, "atoms_from_its_middle_ang": ["Mn 0.96 0.56 0.69", "Mn -0.96 -0.56 -0.69"], "nearest_slab_atoms_ang": ["S 0.94 2.37 -1.07", "S 2.52 -0.36 -1.07", "Mo -0.65 -2.20 -2.79", "Mo -2.23 0.54 -2.78", "S -2.18 -3.01 -1.12", "S -3.70 -0.38 -1.12", "Mo 0.92 0.53 -2.64", "S 0.90 -3.04 -1.14", "S -2.19 2.31 -1.14"]}, "heaped": {"shape": "a line", "raised_atoms": 1, "distances_between_neighbours_ang": [2.85], "each_atom's_nearest_in_the_slab_ang": ["S 4.75", "S 2.50, S 2.50, S 2.50"], "heights_over_the_clean_slab's_highest_atom_but_H_ang": [4.48, 1.65], "largest_move_of_a_slab_atom_but_H_ang": 0.08, "bader_charge_e": 0.89, "atoms'_Hirshfeld_moments_muB": [5.6, 4.8], "moment_of_the_cell_muB": 10.0, "highest_filled_and_lowest_empty_level_on_the_mesh_from_the_vacuum_eV": [-4.07, -3.65], "binding_within_the_cluster_lifted_off_and_frozen_eV": 0.48, "binding_of_that_frozen_cluster_to_the_slab_eV": 2.17, "distance_to_its_periodic_image_ang": 12.7, "atoms_from_its_middle_ang": ["Mn 0.14 -0.06 1.42", "Mn -0.14 0.06 -1.42"], "nearest_slab_atoms_ang": ["S 1.48 -0.88 -3.07", "S -0.15 1.94 -3.07", "S -1.78 -0.88 -3.06", "Mo -0.15 0.06 -4.61"]}}, "states_in_HSE06+D3(BJ)": {"flat": {"moment_of_the_cell_muB": 2.0, "highest_filled_and_lowest_empty_level_on_the_mesh_from_the_vacuum_eV": [-4.95, -3.95]}, "heaped": {"moment_of_the_cell_muB": 10.0, "highest_filled_and_lowest_empty_level_on_the_mesh_from_the_vacuum_eV": [-4.11, -3.45]}, "clean slab": {"band_edges_from_the_vacuum_on_a_3x3_mesh_through_Gamma_eV": [-6.25, -4.62]}, "D3's_part_of_heaped_less_flat_which_can_jump_with_coordination_eV": 0.42}, "lone_adatom": {"binding_against_the_free_atom_eV": {"r²SCAN+rVV10": 3.46, "PBEsol": 3.83, "rev-vdW-DF2": 3.38, "HSE06+D3(BJ)": 3.55}, "in_r²SCAN+rVV10": {"each_atom's_nearest_in_the_slab_ang": ["Mo 2.65, Mo 2.65, Mo 2.66"], "heights_over_the_clean_slab's_highest_atom_but_H_ang": [0.27], "largest_move_of_a_slab_atom_but_H_ang": 0.1, "bader_charge_e": 0.67, "atoms'_Hirshfeld_moments_muB": [4.1], "moment_of_the_cell_muB": 3.0, "highest_filled_and_lowest_empty_level_on_the_mesh_from_the_vacuum_eV": [-5.57, -4.26]}}, "free_atom's_unpaired_electrons": {"r²SCAN+rVV10": 5.0, "PBEsol": 5.0, "rev-vdW-DF2": 5.0, "HSE06+D3(BJ)": 5.0}, "clean_slab_in_r²SCAN+rVV10": {"band_edges_from_the_vacuum_on_a_3x3_mesh_through_Gamma_eV": [-6.02, -4.85]}, "notes_on_the_results": {"doubts": ["Only the flat cluster has an atom in the vacancy, so heaped less flat is largely the vacancy's binding, and not a preference of shape."]}, "run_times": ["relaxations with a learned potential, and not DFT, 6 runs (48 to 49 atoms): 1 to 8 s each on one shared H100.", "search for a cluster's structures on the learned potential PET-MAD-S v1.6.0, 2 runs (48 to 49 atoms): 118 to 138 s each on 8 vCPUs (AMD EPYC, Intel Xeon).", "search for a cluster's structures on the learned potential PET-OMat-S v1.0.0, 2 runs (48 to 49 atoms): 43 to 117 s each on 8 vCPUs (Intel Xeon).", "r²SCAN+rVV10 points of a first look at a cluster, in the DFT code, 8 runs (48 to 49 atoms): 10 to 18 s each on one H100.", "r²SCAN+rVV10 points of a first look at a cluster (first steps chosen on PET-MAD-S v1.6.0, corrected to them), in the DFT code, 6 runs (48 to 49 atoms): 20 to 31 s each on one H100.", "r²SCAN+rVV10 points of a first look at a cluster (first steps chosen on PET-OMat-S v1.0.0, corrected to them), in the DFT code, 6 runs (49 atoms): 18 to 27 s each on one H100.", "r²SCAN+rVV10 points that relax a cluster, in the DFT code, 5 runs (49 atoms): 9 to 13 s each on one H100.", "r²SCAN+rVV10 points that relax a cluster (first steps chosen on PET-OMat-S v1.0.0, corrected to them), in the DFT code, 5 runs (49 atoms): 14 to 41 s each on one H100.", "r²SCAN+rVV10 points that relax a cluster (first steps chosen on PET-MAD-S v1.6.0, corrected to them), in the DFT code, 3 runs (48 to 49 atoms): 29 to 59 s each on one H100.", "r²SCAN+rVV10 points that relax a cluster, with the search for lower states, in the DFT code, 8 runs (48 to 49 atoms): 18 to 82 s each on one H100.", "r²SCAN+rVV10 points that relax a cluster, with the search for lower states (first steps chosen on PET-OMat-S v1.0.0, corrected to them), in the DFT code (49 atoms): 78 s on one H100.", "PBEsol points that relax a cluster, with the search for lower states, in the DFT code, 2 runs (49 atoms): 27 to 50 s each on one H100.", "rev-vdW-DF2 points that relax a cluster, with the search for lower states, in the DFT code, 2 runs (49 atoms): 21 to 50 s each on one H100.", "HSE06+D3(BJ) single point of a cluster on its slab, with the search for lower states, in the DFT code, 3 runs (48 to 49 atoms): 27 to 99 s each on one H100.", "r²SCAN+rVV10 single points of a cluster lifted off its slab, with the search for lower states, in the DFT code, 2 runs (2 atoms): 13 to 16 s each on one H100.", "r²SCAN+rVV10 relaxation of a clean slab (47 atoms): 125 s on 16 vCPUs (AMD EPYC).", "test of whether clusters break a slab's bonds, on the learned potential PET-MAD-S v1.6.0 (51 atoms): 144 s on 4 vCPUs (Intel Xeon).", "test of whether clusters break a slab's bonds, on the learned potential PET-OMat-S v1.0.0 (51 atoms): 75 s on 4 vCPUs (Intel Xeon).", "drawing of a cluster's random starts, 14 runs (48 to 53 atoms): 2 to 5 s each on 4 vCPUs (AMD EPYC, Intel Xeon).", "r²SCAN+rVV10 points that relax a cluster, with the search for lower states (first steps chosen on PET-MAD-S v1.6.0, corrected to them), in the DFT code (48 atoms): 29 s on one H100.", "PBEsol relaxation of a clean slab, 2 runs (47 atoms): 14 to 40 s each on 16 vCPUs (AMD EPYC).", "PBEsol points that relax a cluster, with the search for lower states (first steps chosen on PET-MAD-S v1.6.0, corrected to them), in the DFT code (48 atoms): 26 s on one H100.", "rev-vdW-DF2 relaxation of a clean slab, 2 runs (47 atoms): 23 to 50 s each on 16 vCPUs (AMD EPYC).", "rev-vdW-DF2 points that relax a cluster, with the search for lower states (first steps chosen on PET-MAD-S v1.6.0, corrected to them), in the DFT code (48 atoms): 34 s on one H100.", "r²SCAN+rVV10 single point of a clean slab, with the search for lower states, in the DFT code (47 atoms): 149 s on 16 vCPUs (AMD EPYC).", "r²SCAN+rVV10 states of a free atom in the DFT code (1 atoms): 39 s on 8 vCPUs (AMD EPYC).", "r²SCAN+rVV10 single point of a clean slab, for its band edges, in the DFT code (47 atoms): 10 s on one H200.", "PBEsol single point of a clean slab, with the search for lower states, in the DFT code (47 atoms): 35 s on 16 vCPUs (AMD EPYC).", "PBEsol states of a free atom in the DFT code (1 atoms): 10 s on 8 vCPUs (AMD EPYC).", "rev-vdW-DF2 single point of a clean slab, with the search for lower states, in the DFT code (47 atoms): 39 s on 16 vCPUs (AMD EPYC).", "rev-vdW-DF2 states of a free atom in the DFT code (1 atoms): 22 s on 8 vCPUs (AMD EPYC).", "HSE06+D3(BJ) single point of a clean slab, with the search for lower states, in the DFT code (47 atoms): 30 s on one H100.", "HSE06+D3(BJ) states of a free atom in the DFT code (1 atoms): 39 s on 8 vCPUs (Intel Xeon).", "HSE06+D3(BJ) single point of a clean slab, for its band edges, in the DFT code (47 atoms): 10 s on one H100."]}